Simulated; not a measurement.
{"material": "F-43m InP(110) on Fm-3m K₂Te(110)", "family": "junctions of semiconductors and insulators", "design": {"substrate": "K2Te", "film": "InP", "fit": 1}, "method": "One abrupt interface between two stoichiometric slabs in vacuum, at 0 K, with the film strained to the substrate. Indices are on the axes of each space group's standard setting. Each crystal was relaxed beforehand in r²SCAN+rVV10 in VASP. The learned potential PET-MAD ranked its faces and endings, and with D3 chose the arrangement, and but for magnetic metals and some other magnets set the film's thinning and inner displacements and each slab's far face, which DFT holds as they are. r²SCAN+rVV10 in our DFT code (PAW, 480 eV, dipole correction) relaxed up to 6 Å on each side of the interface, and the same atoms of each slab alone, for up to three pairs of endings. The values are those of the pair with the highest work of separation less the cost of its two cuts, which is the potential's less what the bare slabs gain in DFT. Band edges are those of the unstrained bulk crystals in HSE06, plus any spin–orbit shift from r²SCAN in VASP, lined up by the atoms' potentials in each slab's middle, and followed to the interface along any field there.", "check_against_measurements": {"summary": "The valence offsets were compared with published measurements on 103 pairs, whatever face was measured, and the conduction offsets on 40, many of them derived from measured gaps. They were 0.91 and 0.93 eV off (root mean square). Half of the valence offsets were within 0.38 eV, but 19 missed by over 1 eV, and the worst by 3.9 eV. Sorted afterwards, those with a face that is said to be made neutral by a partly filled plane, or with a warning of a field, did no better than predicting no change, and those with a gap of over 6 eV were about 1.2 eV off. The work and the dipole are unchecked. About a fifth of the library was added after this comparison: most of its magnets, ordered alloys and semimetals, every crystal of over 24 atoms, and those with Pr, Nd or a noble gas.", "properties": {"valence offset": {"bar": "missed, with a mean error in a change of 0.92 eV, against a bar of 0.35 and 1.76 for predicting no change", "least_change_taken_as_resolved": "0.95 eV"}, "conduction offset": {"bar": "missed, with a mean error in a change of 0.70 eV, against a bar of 0.35 and 1.42 for predicting no change", "least_change_taken_as_resolved": "0.95 eV"}}}, "known_limit": "Our DFT code often warns that a k-mesh, which is shifted off Γ, lacks the crystal's symmetry. For 107 bulk crystals with that warning, the HSE06 gaps were within 0.1 eV of VASP's. Its effect on the slabs is untested.", "warnings": ["Nothing tests how far the two crystals would react in time, or whether this interface could be grown. Other faces, endings or oxygen contents can give very different values."], "substrate": {"formula": "K2Te", "space_group": "Fm-3m", "lattice_lengths_A": [8.131, 8.131, 8.131], "face": "(110)", "cells_in_the_ending": 1, "outer_planes_before_relaxing": "K₂Te, K₂Te at 2.9 Å", "on_the_relaxed_bare_face": "each element's outermost atom lies at a depth of 0.0 Å for K and 0.1 Å for Te", "hse06_gap_eV": 2.78, "r2scan_rvv10_gap_without_spin_orbit_coupling_eV": 2.53, "spin_orbit_coupling_included": true, "bare_ionisation_energy_eV": 4.56, "bare_electron_affinity_eV": 1.78}, "film": {"formula": "InP", "space_group": "F-43m", "lattice_lengths_A": [5.886, 5.886, 5.886], "face": "(110)", "cells_in_the_ending": 1, "outer_planes_before_relaxing": "InP, InP at 2.1 Å", "on_the_relaxed_bare_face": "each element's outermost atom lies at a depth of 0.0 Å for P and 0.7 Å for In", "note": "The lattice lengths are the unstrained crystal's, and the bare levels the strained film's.", "hse06_gap_eV": 1.38, "r2scan_rvv10_gap_without_spin_orbit_coupling_eV": 1.06, "spin_orbit_coupling_included": true, "bare_ionisation_energy_eV": 5.55, "bare_electron_affinity_eV": 4.16}, "fit": "2 cells of InP(110) on 1 of K₂Te(110), with [001] along [1-10], in 46.8 Å² and 65 atoms; the film is strained by −2.3% and −2.3% in the plane and +1.9% along its normal", "values": {"valence_offset_eV": 0.82, "conduction_offset_eV": -0.58, "work_of_separation_J_per_m2": 0.57, "shortest_distance_across_A": 2.96, "interface_dipole_eV": 1.81, "alignment": "straddling (type I), with the lower conduction edge in InP and the higher valence edge in InP"}, "standard_errors": {}, "definitions": {"valence_offset_eV": "The film's valence edge less the substrate's.", "conduction_offset_eV": "The film's conduction edge less the substrate's.", "work_of_separation_J_per_m2": "The energy to part the interface into two relaxed slabs, with the film still strained.", "shortest_distance_across_A": "The shortest distance between an atom of the substrate and one of the film.", "interface_dipole_eV": "How far joining raises the film's levels against the substrate's, from where a common vacuum level puts them."}, "search": ["the learned potential PET-MAD, with D3's dispersion, relaxed 32 placings, and has a work of separation of 0.59 J/m² for this one", "K₂Te ends, before relaxing and in one cell of its face, in K₂Te, K₂Te at 2.9 Å", "InP ends, before relaxing and in one cell of its face, in InP, InP at 2.1 Å"], "other_endings": [], "bonding": "shortest distance across 2.96 Å (In–Te, the film's atom first); contacts within 1.17 times their covalent radii and 0.7 Å of both atoms' shortest: In–Te 2.1 per nm² at 2.96 Å, P–K 4.3 per nm² at 3.05–3.12 Å", "structure": {"cell_A": [[5.75, 0.0, 0.0], [0.0, 8.131, 0.0], [0.0, 0.0, 56.0]], "symbols": "K K Te K K Te K K Te K K Te K K Te K K Te K K Te In P In P In P In P In P In P In P In P In P In P In P In P In P In P In P In P In P In P In P In P In P In P", "substrate_atoms": 21, "positions_from_the_learned_potential_A": [[2.87, 1.87, 7.35], [2.87, 6.26, 7.35], [5.74, 8.13, 7.42], [5.75, 6.09, 10.19], [5.75, 2.04, 10.18], [2.87, 4.07, 10.09], [2.87, 2.03, 13.01], [2.87, 6.1, 13.01], [0.0, 0.0, 13.01], [0.0, 6.1, 15.89], [0.0, 2.03, 15.89], [2.87, 4.07, 15.89], [2.87, 2.03, 18.76], [2.87, 6.1, 18.76], [0.0, 0.0, 18.76], [5.72, 6.12, 21.65], [0.03, 2.11, 21.56], [2.88, 4.08, 21.59], [2.98, 1.79, 24.27], [2.78, 5.75, 24.62], [0.17, 0.06, 24.44], [4.88, 1.06, 47.98], [3.62, 3.09, 48.65], [2.42, 3.09, 46.37], [0.94, 1.05, 46.26], [5.28, 1.06, 44.14], [3.79, 3.09, 44.2], [2.43, 3.08, 42.05], [0.95, 1.05, 42.05], [5.3, 1.05, 39.93], [3.82, 3.09, 39.93], [2.43, 3.08, 37.81], [0.95, 1.05, 37.81], [5.3, 1.05, 35.69], [3.82, 3.09, 35.69], [2.43, 3.08, 33.57], [0.95, 1.05, 33.57], [5.32, 1.08, 31.43], [3.78, 3.07, 31.42], [2.48, 3.02, 29.2], [0.9, 1.07, 29.24], [5.18, 0.96, 27.14], [3.79, 3.12, 26.99], [4.88, 5.12, 47.98], [3.62, 7.16, 48.65], [2.42, 7.15, 46.37], [0.94, 5.12, 46.26], [5.28, 5.12, 44.14], [3.79, 7.15, 44.2], [2.43, 7.15, 42.05], [0.95, 5.12, 42.05], [5.3, 5.12, 39.93], [3.82, 7.15, 39.93], [2.43, 7.15, 37.81], [0.95, 5.12, 37.81], [5.3, 5.12, 35.69], [3.82, 7.15, 35.69], [2.43, 7.15, 33.57], [0.95, 5.12, 33.57], [5.27, 5.09, 31.49], [3.85, 7.16, 31.49], [2.4, 7.2, 29.42], [1.01, 5.09, 29.43], [4.95, 5.19, 27.74], [3.58, 7.16, 27.22]], "relaxed_positions_A": [[2.87, 1.87, 7.35], [2.87, 6.26, 7.35], [5.74, 8.13, 7.42], [5.75, 6.09, 10.19], [5.75, 2.04, 10.18], [2.87, 4.07, 10.09], [2.87, 2.03, 13.01], [2.87, 6.1, 13.01], [0.0, 0.0, 13.01], [0.0, 6.1, 15.89], [0.0, 2.03, 15.89], [2.87, 4.07, 15.89], [2.87, 2.03, 18.76], [2.87, 6.1, 18.76], [0.0, 0.0, 18.76], [5.73, 6.13, 21.65], [0.02, 2.11, 21.57], [2.88, 4.08, 21.59], [2.97, 1.77, 24.3], [2.75, 5.73, 24.65], [0.15, 0.04, 24.44], [4.89, 1.06, 48.0], [3.63, 3.09, 48.67], [2.43, 3.09, 46.39], [0.94, 1.05, 46.28], [5.29, 1.05, 44.15], [3.8, 3.09, 44.21], [2.43, 3.08, 42.07], [0.95, 1.05, 42.07], [5.31, 1.05, 39.95], [3.83, 3.08, 39.95], [2.43, 3.08, 37.83], [0.95, 1.05, 37.83], [5.31, 1.05, 35.71], [3.83, 3.08, 35.71], [2.43, 3.08, 33.59], [0.95, 1.05, 33.59], [5.32, 1.09, 31.44], [3.78, 3.07, 31.42], [2.49, 3.03, 29.2], [0.91, 1.07, 29.26], [5.18, 0.96, 27.16], [3.79, 3.13, 26.98], [4.89, 5.12, 48.0], [3.63, 7.15, 48.67], [2.43, 7.15, 46.39], [0.94, 5.12, 46.28], [5.29, 5.12, 44.15], [3.8, 7.15, 44.21], [2.43, 7.15, 42.07], [0.95, 5.12, 42.07], [5.31, 5.12, 39.95], [3.83, 7.15, 39.95], [2.43, 7.15, 37.83], [0.95, 5.12, 37.83], [5.31, 5.12, 35.71], [3.83, 7.15, 35.71], [2.43, 7.15, 33.59], [0.95, 5.12, 33.59], [5.28, 5.08, 31.51], [3.85, 7.16, 31.5], [2.41, 7.2, 29.42], [1.02, 5.09, 29.44], [4.96, 5.2, 27.75], [3.57, 7.17, 27.21]], "largest_force_eV_per_A": 0.018}, "run_times": ["structure search with the learned potential PET-MAD and D3 (65 atoms): 101 s on 16 vCPUs (AMD EPYC).", "r²SCAN+rVV10 potentials and edges of a bulk crystal in our DFT code, 2 runs (2 to 3 atoms): 7 to 13 s each on 16 vCPUs (AMD EPYC, Intel Xeon).", "HSE06 band edges of a bulk crystal in our DFT code, 2 runs (2 to 3 atoms): 6 to 19 s each on 16 vCPUs (AMD EPYC, Intel Xeon).", "r²SCAN+rVV10 relaxation of a slab in our DFT code, 3 runs (21 to 65 atoms): 13 to 58 s each on 16 vCPUs (AMD EPYC).", "r²SCAN+rVV10 single point of a slab in our DFT code, 3 runs (21 to 65 atoms): 12 to 107 s each on 16 vCPUs (AMD EPYC, Intel Xeon)."]}